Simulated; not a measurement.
{"material": "amorphous Al₆₅Si₃₅ oxide", "family": "silicate, aluminate and oxynitride glasses", "design": {"Al": 65, "Mg": 0, "Sr": 0, "La": 0, "Y": 0, "Sc": 0, "Ta": 0, "Ti": 0, "nitrogen": 0}, "nominal_atomic_percent": {"Al": 24.3, "Si": 13.08, "O": 62.62}, "method": "One small cell of this glass, which a learned potential quenched from the melt. r²SCAN in the DFT code relaxed the atoms without spin, in a cell whose volume the potential had set, and HSE06 was run on the result. A gap lies between a cell's highest filled and lowest empty levels at Γ, so tail and defect states count. The formation energy is from the elements' crystals and O₂ and N₂ molecules, with no correction. The quench is many orders of magnitude faster than any real melt's, and the glass has no hydrogen or pores, so a deposited film may be denser or lighter. This composition may crystallise or unmix when it is really melted.", "check_against_measurements": "None of these values has been checked against measurements.", "atoms_in_the_cell": {"Al": 20, "O": 52, "Si": 11}, "shows_crystalline_order": false, "formation_energy_ev_per_atom": -3.033, "r2scan_gap_ev": 4.384, "hse06_gap_ev": 5.497, "relaxation": {"converged": true, "steps": 6, "energy_change_ev": -0.084, "largest_force_left_ev_per_angstrom": 0.019}, "structure_from_the_learned_potential": {"cubic_cell_side_angstrom": 10.176, "positions_angstrom": {"Al": [[8.673, 6.7, 7.569], [5.504, 2.46, 9.311], [8.591, 9.435, 5.314], [8.296, 9.52, 0.813], [1.514, 5.934, 2.141], [3.677, 8.231, 8.108], [2.228, 3.347, 9.438], [0.177, 3.781, 7.38], [9.017, 0.784, 8.034], [0.406, 8.437, 7.069], [7.702, 3.667, 7.282], [6.665, 3.886, 4.215], [5.52, 1.71, 1.805], [3.226, 0.352, 0.004], [1.939, 0.906, 7.846], [6.499, 4.726, 1.2], [2.542, 7.752, 4.719], [4.478, 6.071, 3.171], [10.173, 3.421, 3.919], [2.174, 2.823, 5.651]], "O": [[5.068, 8.221, 9.135], [5.357, 0.686, 5.499], [8.889, 4.988, 7.197], [6.221, 3.106, 0.641], [2.088, 1.581, 9.587], [4.745, 1.215, 0.131], [4.091, 8.772, 6.473], [3.805, 6.431, 4.845], [3.34, 9.352, 4.172], [5.81, 5.006, 2.803], [2.933, 9.588, 1.428], [2.788, 1.032, 6.063], [9.298, 2.034, 3.382], [0.066, 7.162, 8.355], [5.84, 4.94, 5.346], [9.029, 2.581, 7.888], [4.595, 5.853, 7.43], [2.904, 9.745, 8.592], [8.914, 8.068, 6.446], [2.004, 3.659, 1.015], [6.041, 1.559, 7.912], [7.924, 0.377, 6.619], [6.358, 4.048, 8.345], [0.398, 0.03, 7.424], [10.098, 9.217, 4.43], [4.035, 3.785, 9.124], [8.995, 7.043, 3.356], [5.637, 5.824, 10.084], [1.668, 2.681, 7.512], [1.072, 6.435, 0.584], [5.19, 0.134, 2.592], [7.165, 8.147, 0.66], [3.026, 5.143, 2.673], [1.842, 2.95, 3.709], [4.379, 7.657, 2.54], [7.588, 0.768, 1.615], [0.224, 4.912, 2.83], [9.705, 8.987, 1.765], [8.12, 5.279, 1.442], [8.338, 4.501, 4.022], [4.132, 2.673, 2.422], [1.119, 4.727, 8.732], [1.426, 7.428, 3.233], [7.085, 2.765, 5.848], [3.431, 3.992, 5.851], [0.472, 3.559, 5.617], [2.646, 6.95, 8.704], [8.69, 10.125, 9.437], [7.259, 6.904, 8.46], [7.632, 0.046, 4.133], [1.663, 7.803, 6.151], [6.644, 2.379, 3.248]], "Si": [[3.935, 10.095, 5.595], [6.538, 1.296, 6.414], [4.036, 9.24, 2.547], [6.362, 7.475, 9.647], [7.902, 1.272, 3.124], [1.266, 6.348, 9.186], [10.091, 8.27, 3.127], [4.383, 5.256, 5.896], [2.774, 3.45, 2.417], [5.086, 5.0, 8.713], [8.841, 5.523, 2.845]]}}, "structure_relaxed_by_dft": {"cubic_cell_side_angstrom": 10.176, "positions_angstrom": {"Al": [[8.666, 6.709, 7.575], [5.49, 2.434, 9.331], [8.596, 9.45, 5.311], [8.288, 9.504, 0.803], [1.516, 5.937, 2.135], [3.684, 8.246, 8.136], [2.227, 3.35, 9.443], [0.176, 3.775, 7.369], [8.996, 0.767, 8.038], [0.412, 8.452, 7.05], [7.707, 3.666, 7.297], [6.67, 3.885, 4.204], [5.53, 1.697, 1.811], [3.188, 0.349, 0.022], [1.928, 0.907, 7.852], [6.51, 4.722, 1.187], [2.523, 7.758, 4.704], [4.488, 6.078, 3.162], [0.001, 3.412, 3.896], [2.163, 2.822, 5.64]], "O": [[5.062, 8.246, 9.18], [5.343, 0.745, 5.48], [8.888, 4.989, 7.19], [6.222, 3.099, 0.642], [2.073, 1.591, 9.573], [4.722, 1.201, 0.15], [4.172, 8.819, 6.533], [3.806, 6.44, 4.847], [3.37, 9.336, 4.197], [5.825, 5.017, 2.795], [2.925, 9.6, 1.46], [2.788, 1.019, 6.079], [9.309, 2.018, 3.373], [0.076, 7.163, 8.345], [5.839, 4.94, 5.344], [9.033, 2.575, 7.893], [4.591, 5.836, 7.431], [2.848, 9.727, 8.615], [8.915, 8.073, 6.446], [2.02, 3.655, 1.014], [6.036, 1.549, 7.923], [7.902, 0.374, 6.613], [6.364, 4.047, 8.35], [0.38, 0.044, 7.413], [10.114, 9.201, 4.452], [4.039, 3.774, 9.122], [8.989, 7.053, 3.333], [5.628, 5.83, 10.082], [1.668, 2.687, 7.495], [1.066, 6.44, 0.581], [5.209, 0.122, 2.593], [7.16, 8.124, 0.675], [3.027, 5.144, 2.675], [1.846, 2.944, 3.697], [4.377, 7.66, 2.528], [7.586, 0.775, 1.588], [0.22, 4.915, 2.823], [9.7, 9.014, 1.775], [8.127, 5.278, 1.429], [8.337, 4.511, 4.014], [4.143, 2.665, 2.441], [1.113, 4.722, 8.729], [1.417, 7.43, 3.233], [7.087, 2.773, 5.862], [3.42, 3.999, 5.837], [0.462, 3.562, 5.604], [2.656, 6.941, 8.719], [8.651, 10.05, 9.396], [7.237, 6.907, 8.447], [7.666, 0.024, 4.096], [1.71, 7.828, 6.178], [6.668, 2.383, 3.234]], "Si": [[3.952, 10.099, 5.613], [6.527, 1.309, 6.419], [4.049, 9.25, 2.552], [6.354, 7.479, 9.658], [7.915, 1.264, 3.097], [1.267, 6.343, 9.182], [10.078, 8.287, 3.128], [4.38, 5.257, 5.899], [2.791, 3.441, 2.418], [5.09, 4.988, 8.714], [8.838, 5.526, 2.836]]}}, "run_times": ["a learned potential's quench at 7 K/ps in LAMMPS, 4 melts to a run, 4 runs (396 to 404 atoms): 3,356 to 3,959 s each on 4 vCPUs (AMD EPYC).", "a learned potential's quench of 6 small cells in LAMMPS (83 atoms): 211 s on 4 vCPUs (AMD EPYC).", "r²SCAN relaxation, 6 runs (80 to 83 atoms): 39 to 115 s each on 16 vCPUs (AMD EPYC, Intel Xeon).", "r²SCAN single point, 6 runs (80 to 83 atoms): 9 to 30 s each on 16 vCPUs (AMD EPYC, Intel Xeon).", "HSE06 single point, 6 runs (80 to 83 atoms): 13 to 26 s each on 16 vCPUs (AMD EPYC, Intel Xeon)."]}